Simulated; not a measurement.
{"formula": "Ta11Nb", "space_group": "Cmmm", "property": "plasma frequency and Fermi velocity", "method": {"name": "r²SCAN", "program": "The DFT code and BoltzTraP2 26.3.1", "known_error": "In our tests on 28 metals, its plasma frequencies missed the measured ones by 13% in the median and were mostly too high, most of all in the magnets Fe and FeSn, at 1.7 and 2.6 times the measured."}, "notes": ["The sums over the Fermi surface are at 300 K, without spin–orbit coupling. The plasma frequency is Drude's, unscreened. All electrons are taken to have one mean free path λ, which isn't calculated. Correlations that make electrons heavier are left out."], "caution": "Some of these results are doubtful; see the notes after them.", "values": {"plasma_frequency_eV": 7.56, "rms_fermi_velocity_1e5_m_per_s": 5.66, "resistivity_times_mean_free_path_1e-16_ohm_m2": 5.18, "lowest_plasma_frequency_eV": 7.16, "highest_plasma_frequency_eV": 8.2, "resistivity_times_mean_free_path_along_best_axis_1e-16_ohm_m2": 4.38, "resistivity_times_mean_free_path_along_worst_axis_1e-16_ohm_m2": 5.75}, "structure": {"cell": {"a": 4.671, "b": 14.017, "c": 6.62}, "sites": [["Ta", "2a", 0, 0, 0], ["Ta", "4i", 0, 0.3336, 0], ["Ta", "4j", 0, 0.3312, 0.5], ["Ta", "4l", 0, 0.5, 0.2521], ["Ta", "8n", 0, 0.1659, 0.2497], ["Nb", "2d", 0, 0, 0.5]], "relaxed_in": "r²SCAN", "starting_structure": "a guess, made by putting other elements into another crystal's structure, and relaxing or resizing it with learned potentials"}, "ground_state": {"method": "r²SCAN", "program": "dft", "energy_above_hull_meV_per_atom": 8, "magnetic_order": "none"}, "notes_on_the_results": {"notes": ["The plasma frequency is 8.20 eV along c, 7.27 along b and 7.16 along a, with a root mean square of 7.56. On their own k-mesh, these sums have 1.23 states per eV and atom at the Fermi level.", "The resistivity times λ is 4.38 × 10⁻¹⁶ Ω m² along c, 5.65 along b and 5.75 along a, with a harmonic mean of 5.18.", "A check of the slopes at some points suggests that the interpolation makes the plasma frequency about 4% too low."]}, "run_times": {"this_property": ["r²SCAN single point with band energies, 34 runs (12 atoms, 192 k-points): from 12 s (bands at 70 k-points) to 60 s (bands at 1,068 k-points) on 16 vCPUs, summing to 19 min.", "BoltzTraP2, band interpolation and Boltzmann transport, 5 runs (12 atoms, 14 bands): from 10 s (70 irreducible k-points) to 73 s (2,800 irreducible k-points) on 4 vCPUs (AMD EPYC), summing to 2.3 min.", "BoltzTraP2, band interpolation and Boltzmann transport, 2 runs (12 atoms, 14 bands): 3.9 min (7,476 irreducible k-points) and 15 min (15,802 irreducible k-points) on 32 vCPUs.", "Together these used 15 vCPU-hours."]}}